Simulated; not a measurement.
{"material": "P4mm BaTiO₃(100) on Fm-3m RbCl(100)", "family": "junctions of semiconductors and insulators", "design": {"substrate": "RbCl", "film": "BaTiO3", "fit": 1}, "method": "One abrupt interface between two stoichiometric slabs in vacuum, at 0 K, with the film strained to the substrate. Each crystal was relaxed beforehand in r²SCAN+rVV10 in VASP. The learned potential PET-MAD ranked its faces and endings, and with D3 chose the arrangement, and but for a ferromagnet set the film's thinning and inner displacements and each slab's far face, which DFT holds as they are. r²SCAN+rVV10 in our DFT code (PAW, 480 eV, dipole correction) relaxed up to 6 Å on each side of the interface, and the same atoms of each slab alone, for up to three pairs of endings. The values are those of the pair with the highest work of separation less what its two cuts cost in the potential. Band edges are those of the unstrained bulk crystals in HSE06, plus any spin–orbit shift from r²SCAN in VASP, lined up by the atoms' potentials in each slab's middle, and followed to the interface along any field there.", "check_against_measurements": {"summary": "The valence offsets were compared with published measurements on 103 pairs, whatever face was measured, and the conduction offsets on 40, many of them derived from measured gaps. They were 0.91 and 0.93 eV off (root mean square). Half of the valence offsets were within 0.38 eV, but 19 missed by over 1 eV, and the worst by 3.9 eV. Sorted afterwards, those with a face that is said to be made neutral by a partly filled plane, or with a warning of a field, did no better than predicting no change, and those with a gap of over 6 eV were about 1.2 eV off. The work and the dipole are unchecked. About a fifth of the library was added after this comparison: most of its magnets, ordered alloys and semimetals, every crystal of over 24 atoms, and those with Pr, Nd or a noble gas.", "properties": {"valence offset": {"bar": "missed, with a mean error in a change of 0.92 eV, against a bar of 0.35 and 1.76 for predicting no change", "least_change_taken_as_resolved": "0.95 eV"}, "conduction offset": {"bar": "missed, with a mean error in a change of 0.70 eV, against a bar of 0.35 and 1.42 for predicting no change", "least_change_taken_as_resolved": "0.95 eV"}}}, "known_limit": "Where a line on other endings gives only their values, their warnings weren't printed. Such an ending may have a field, charge in its bands, next to no gap or rearranged atoms, as about half of those in a test of junctions did. Our DFT code often warns that a k-mesh, which is shifted off Γ, lacks the crystal's symmetry. For 107 bulk crystals with that warning, the HSE06 gaps were within 0.1 eV of VASP's. Its effect on the slabs is untested.", "warnings": ["Nothing tests whether the two crystals would react, or whether this interface could be grown. Other faces, endings or oxygen contents can give very different values."], "substrate": {"formula": "RbCl", "space_group": "Fm-3m", "lattice_lengths_A": [6.553, 6.553, 6.553], "face": "(100)", "cells_in_the_ending": 1, "outer_planes_before_relaxing": "RbCl, RbCl at 3.3 Å", "hse06_gap_eV": 6.29, "spin_orbit_coupling_included": true, "bare_ionisation_energy_eV": 6.94, "bare_electron_affinity_eV": 0.65}, "film": {"formula": "BaTiO3", "space_group": "P4mm", "lattice_lengths_A": [3.976, 3.976, 4.038], "face": "(100)", "cells_in_the_ending": 1, "outer_planes_before_relaxing": "TiO₂, BaO at 2.0 Å", "hse06_gap_eV": 3.28, "spin_orbit_coupling_included": true, "bare_ionisation_energy_eV": 7.26, "bare_electron_affinity_eV": 3.98}, "fit": "5 cells of BaTiO₃(100) on 4 of RbCl(100), with [012] along [011], in 85.9 Å² and 173 atoms; the film is strained by +4.2% and +2.6% in the plane and −1.9% along its normal", "values": {"valence_offset_eV": 0.67, "conduction_offset_eV": -2.33, "work_of_separation_J_per_m2": 0.47, "shortest_distance_across_A": 2.54, "interface_dipole_eV": 0.99, "alignment": "straddling (type I), with the lower conduction edge in BaTiO₃ and the higher valence edge in BaTiO₃"}, "standard_errors": {}, "definitions": {"valence_offset_eV": "The film's valence edge less the substrate's.", "conduction_offset_eV": "The film's conduction edge less the substrate's.", "work_of_separation_J_per_m2": "The energy to part the interface into two relaxed slabs, with the film still strained.", "shortest_distance_across_A": "The shortest distance between an atom of the substrate and one of the film.", "interface_dipole_eV": "How far joining raises the film's levels against the substrate's, from where a common vacuum level puts them."}, "search": ["the learned potential PET-MAD, with D3's dispersion, relaxed 32 placings of 2 pairs of endings, and has a work of separation of 0.52 J/m² for this one", "RbCl ends, before relaxing and in one cell of its face, in RbCl, RbCl at 3.3 Å", "BaTiO₃ ends, before relaxing and in one cell of its face, in TiO₂, BaO at 2.0 Å"], "other_endings": ["in the same DFT with BaTiO₃ ending in BaO, TiO₂ at 2.0 Å, which ranks 0.20 J/m² behind: valence offset +2.61 eV, conduction offset −0.40 eV, dipole −0.28 eV and work of separation 0.27 J/m²"], "bonding": "shortest distance across 2.54 Å (Ti–Cl, the film's atom first); contacts within 1.17 times their covalent radii and 0.7 Å of both atoms' shortest: Ti–Cl 3.5 per nm² at 2.54–2.90 Å, O–Rb 8.1 per nm² at 2.79–3.28 Å, Ti–Rb 2.3 per nm² at 3.19–3.54 Å", "structure": {"cell_A": [[9.268, 0.0, 0.0], [0.0, 9.268, 0.0], [0.0, 0.0, 50.4]], "symbols": "Rb Cl Rb Cl Rb Cl Rb Cl Rb Cl Rb Cl Rb Cl Rb Cl Rb Cl Rb Cl Rb Cl Rb Cl Rb Cl Rb Cl Rb Cl Rb Cl Rb Cl Rb Cl Rb Cl Rb Cl Rb Cl Rb Cl Rb Cl Rb Cl Ba O Ti O O Ba O Ti O O Ba O Ti O O Ba O Ti O O Ba O Ti O O Ba O Ti O O Ba O Ti O O Ba O Ti O O Ba O Ti O O Ba O Ti O O Ba O Ti O O Ba O Ti O O Ba O Ti O O Ba O Ti O O Ba O Ti O O Ba O Ti O O Ba O Ti O O Ba O Ti O O Ba O Ti O O Ba O Ti O O Ba O Ti O O Ba O Ti O O Ba O Ti O O Ba O Ti O O Ba O Ti O O", "substrate_atoms": 48, "positions_from_the_learned_potential_A": [[2.31, 2.32, 6.88], [9.26, 0.0, 6.88], [0.01, 0.01, 10.14], [2.32, 2.32, 10.13], [2.32, 2.32, 13.43], [0.0, 0.0, 13.43], [0.0, 0.0, 16.7], [2.32, 2.32, 16.7], [2.25, 2.32, 19.9], [9.2, 9.25, 19.97], [9.12, 0.04, 23.31], [2.27, 2.33, 22.99], [2.31, 6.95, 6.88], [9.26, 4.64, 6.88], [0.01, 4.64, 10.14], [2.32, 6.96, 10.13], [2.32, 6.95, 13.43], [0.0, 4.63, 13.43], [0.0, 4.63, 16.7], [2.32, 6.95, 16.7], [2.29, 6.98, 20.01], [9.26, 4.7, 20.01], [0.15, 4.81, 23.59], [2.2, 7.21, 23.29], [6.95, 2.32, 6.88], [4.63, 0.0, 6.88], [4.64, 0.01, 10.14], [6.95, 2.32, 10.13], [6.95, 2.32, 13.43], [4.63, 0.0, 13.43], [4.63, 0.0, 16.7], [6.95, 2.32, 16.7], [7.0, 2.37, 20.02], [4.68, 0.01, 19.98], [4.55, 0.01, 23.17], [7.18, 2.48, 23.35], [6.95, 6.95, 6.88], [4.63, 4.64, 6.88], [4.64, 4.64, 10.14], [6.95, 6.96, 10.13], [6.95, 6.95, 13.43], [4.63, 4.63, 13.43], [4.63, 4.63, 16.7], [6.95, 6.95, 16.7], [6.94, 6.92, 20.01], [4.63, 4.66, 19.96], [4.6, 4.4, 23.18], [6.71, 6.72, 23.58], [0.07, 5.15, 43.44], [6.62, 6.28, 43.52], [6.53, 6.02, 41.66], [4.81, 5.29, 41.65], [7.47, 4.4, 41.65], [0.07, 5.17, 39.66], [6.61, 6.27, 39.67], [6.52, 6.0, 37.74], [4.82, 5.33, 37.74], [7.47, 4.43, 37.74], [0.07, 5.18, 35.79], [6.62, 6.26, 35.79], [6.52, 6.0, 33.84], [4.82, 5.33, 33.84], [7.47, 4.43, 33.84], [0.07, 5.18, 31.89], [6.62, 6.26, 31.89], [6.58, 6.06, 29.96], [4.89, 5.36, 29.94], [7.49, 4.49, 29.94], [0.06, 5.23, 27.87], [6.66, 6.28, 27.86], [6.44, 5.98, 26.0], [4.84, 5.27, 25.98], [7.49, 4.48, 25.92], [5.63, 3.29, 43.44], [2.91, 4.43, 43.52], [2.82, 4.17, 41.66], [1.1, 3.44, 41.65], [3.76, 2.55, 41.65], [5.63, 3.32, 39.66], [2.91, 4.42, 39.67], [2.82, 4.15, 37.74], [1.11, 3.48, 37.74], [3.76, 2.58, 37.74], [5.63, 3.33, 35.79], [2.91, 4.41, 35.79], [2.82, 4.15, 33.84], [1.11, 3.48, 33.84], [3.76, 2.58, 33.84], [5.63, 3.33, 31.89], [2.91, 4.41, 31.89], [2.76, 4.11, 29.99], [1.08, 3.45, 29.93], [3.73, 2.56, 30.01], [5.58, 3.37, 28.07], [2.98, 4.37, 28.09], [2.87, 4.16, 26.25], [1.21, 3.63, 26.08], [3.81, 2.57, 26.11], [1.92, 1.44, 43.44], [8.47, 2.58, 43.52], [8.39, 2.31, 41.66], [6.66, 1.58, 41.65], [0.06, 0.69, 41.65], [1.93, 1.47, 39.66], [8.47, 2.56, 39.67], [8.38, 2.3, 37.74], [6.67, 1.62, 37.74], [0.05, 0.72, 37.74], [1.92, 1.47, 35.79], [8.47, 2.56, 35.79], [8.38, 2.3, 33.84], [6.67, 1.62, 33.84], [0.05, 0.72, 33.84], [1.92, 1.47, 31.89], [8.47, 2.56, 31.89], [8.35, 2.3, 29.92], [6.65, 1.62, 29.95], [0.04, 0.75, 29.87], [1.76, 1.5, 27.79], [8.33, 2.64, 27.97], [8.0, 2.45, 26.07], [6.4, 1.62, 26.22], [9.1, 1.12, 25.87], [7.48, 8.85, 43.44], [4.76, 0.72, 43.52], [4.68, 0.46, 41.66], [2.95, 9.0, 41.65], [5.62, 8.11, 41.65], [7.49, 8.88, 39.66], [4.76, 0.71, 39.67], [4.67, 0.44, 37.74], [2.97, 9.04, 37.74], [5.61, 8.14, 37.74], [7.48, 8.89, 35.79], [4.76, 0.7, 35.79], [4.67, 0.44, 33.84], [2.97, 9.04, 33.84], [5.61, 8.14, 33.84], [7.48, 8.89, 31.89], [4.76, 0.7, 31.89], [4.65, 0.42, 30.01], [2.97, 8.97, 30.01], [5.64, 8.15, 29.94], [7.65, 8.85, 27.72], [4.61, 0.7, 28.1], [4.65, 0.57, 26.31], [2.92, 9.08, 25.99], [5.55, 8.28, 26.1], [3.77, 7.0, 43.44], [1.06, 8.14, 43.52], [0.97, 7.88, 41.66], [8.51, 7.14, 41.65], [1.91, 6.25, 41.65], [3.78, 7.03, 39.66], [1.05, 8.12, 39.67], [0.96, 7.86, 37.74], [8.53, 7.18, 37.74], [1.91, 6.28, 37.74], [3.78, 7.04, 35.79], [1.05, 8.12, 35.79], [0.96, 7.86, 33.84], [8.53, 7.18, 33.84], [1.91, 6.28, 33.84], [3.78, 7.04, 31.89], [1.05, 8.12, 31.89], [1.01, 7.84, 29.93], [8.55, 7.19, 29.9], [1.91, 6.26, 29.96], [3.91, 7.04, 28.02], [1.19, 8.07, 27.96], [1.44, 7.71, 26.05], [9.01, 7.36, 25.78], [2.22, 6.12, 26.17]], "relaxed_positions_A": [[2.31, 2.32, 6.88], [9.26, 0.0, 6.88], [0.01, 0.01, 10.14], [2.32, 2.32, 10.13], [2.32, 2.32, 13.43], [0.0, 0.0, 13.43], [0.0, 0.0, 16.7], [2.32, 2.32, 16.7], [2.25, 2.32, 19.9], [9.2, 9.25, 19.98], [9.12, 0.03, 23.3], [2.26, 2.33, 23.0], [2.31, 6.95, 6.88], [9.26, 4.64, 6.88], [0.01, 4.64, 10.14], [2.32, 6.96, 10.13], [2.32, 6.95, 13.43], [0.0, 4.63, 13.43], [0.0, 4.63, 16.7], [2.32, 6.95, 16.7], [2.3, 6.99, 20.0], [9.26, 4.7, 20.04], [0.14, 4.82, 23.59], [2.21, 7.22, 23.3], [6.95, 2.32, 6.88], [4.63, 0.0, 6.88], [4.64, 0.01, 10.14], [6.95, 2.32, 10.13], [6.95, 2.32, 13.43], [4.63, 0.0, 13.43], [4.63, 0.0, 16.7], [6.95, 2.32, 16.7], [7.0, 2.37, 20.01], [4.68, 0.02, 19.98], [4.56, 0.01, 23.16], [7.21, 2.49, 23.37], [6.95, 6.95, 6.88], [4.63, 4.64, 6.88], [4.64, 4.64, 10.14], [6.95, 6.96, 10.13], [6.95, 6.95, 13.43], [4.63, 4.63, 13.43], [4.63, 4.63, 16.7], [6.95, 6.95, 16.7], [6.94, 6.92, 20.01], [4.63, 4.65, 19.96], [4.6, 4.4, 23.17], [6.71, 6.72, 23.58], [0.07, 5.14, 43.44], [6.62, 6.28, 43.51], [6.53, 6.02, 41.66], [4.81, 5.29, 41.64], [7.47, 4.4, 41.64], [0.07, 5.17, 39.65], [6.62, 6.27, 39.66], [6.53, 6.0, 37.73], [4.82, 5.33, 37.73], [7.47, 4.43, 37.73], [0.07, 5.18, 35.78], [6.62, 6.26, 35.78], [6.53, 6.0, 33.83], [4.82, 5.33, 33.83], [7.47, 4.43, 33.83], [0.07, 5.18, 31.88], [6.62, 6.26, 31.88], [6.58, 6.05, 29.95], [4.89, 5.36, 29.93], [7.49, 4.48, 29.93], [0.06, 5.23, 27.86], [6.66, 6.28, 27.86], [6.44, 5.99, 25.99], [4.83, 5.27, 25.98], [7.49, 4.5, 25.92], [5.63, 3.29, 43.44], [2.91, 4.43, 43.51], [2.83, 4.17, 41.66], [1.1, 3.43, 41.64], [3.76, 2.54, 41.64], [5.63, 3.32, 39.65], [2.91, 4.41, 39.66], [2.82, 4.15, 37.73], [1.11, 3.48, 37.73], [3.76, 2.58, 37.73], [5.63, 3.33, 35.78], [2.91, 4.41, 35.78], [2.82, 4.15, 33.83], [1.11, 3.48, 33.83], [3.76, 2.58, 33.83], [5.63, 3.33, 31.88], [2.91, 4.41, 31.88], [2.76, 4.11, 29.98], [1.08, 3.45, 29.92], [3.74, 2.56, 30.0], [5.58, 3.37, 28.06], [2.98, 4.37, 28.08], [2.87, 4.16, 26.25], [1.21, 3.62, 26.08], [3.81, 2.57, 26.12], [1.92, 1.44, 43.44], [8.47, 2.58, 43.51], [8.39, 2.31, 41.66], [6.66, 1.58, 41.64], [0.06, 0.69, 41.64], [1.93, 1.47, 39.65], [8.47, 2.56, 39.66], [8.38, 2.29, 37.73], [6.67, 1.62, 37.73], [0.05, 0.72, 37.73], [1.92, 1.47, 35.78], [8.47, 2.55, 35.78], [8.38, 2.29, 33.83], [6.67, 1.62, 33.83], [0.05, 0.72, 33.83], [1.92, 1.47, 31.88], [8.47, 2.55, 31.88], [8.35, 2.3, 29.91], [6.65, 1.62, 29.94], [0.04, 0.74, 29.87], [1.76, 1.5, 27.77], [8.33, 2.64, 27.96], [8.01, 2.44, 26.06], [6.41, 1.62, 26.22], [9.1, 1.11, 25.87], [7.48, 8.85, 43.44], [4.76, 0.72, 43.51], [4.68, 0.46, 41.66], [2.95, 8.99, 41.64], [5.62, 8.11, 41.64], [7.49, 8.88, 39.65], [4.76, 0.71, 39.66], [4.67, 0.44, 37.73], [2.97, 9.04, 37.73], [5.61, 8.14, 37.73], [7.48, 8.89, 35.78], [4.76, 0.7, 35.78], [4.67, 0.44, 33.83], [2.97, 9.04, 33.83], [5.61, 8.14, 33.83], [7.48, 8.89, 31.88], [4.76, 0.7, 31.88], [4.65, 0.42, 30.0], [2.96, 8.97, 30.0], [5.65, 8.15, 29.93], [7.65, 8.85, 27.72], [4.61, 0.7, 28.09], [4.65, 0.56, 26.3], [2.93, 9.08, 25.99], [5.56, 8.27, 26.1], [3.77, 7.0, 43.44], [1.06, 8.14, 43.51], [0.97, 7.87, 41.66], [8.51, 7.14, 41.64], [1.91, 6.25, 41.64], [3.78, 7.03, 39.65], [1.05, 8.12, 39.66], [0.96, 7.86, 37.73], [8.53, 7.18, 37.73], [1.91, 6.28, 37.73], [3.78, 7.03, 35.78], [1.06, 8.11, 35.78], [0.96, 7.86, 33.83], [8.53, 7.18, 33.83], [1.91, 6.28, 33.83], [3.78, 7.03, 31.88], [1.06, 8.11, 31.88], [1.01, 7.84, 29.92], [8.54, 7.19, 29.89], [1.91, 6.25, 29.95], [3.91, 7.04, 28.01], [1.19, 8.07, 27.96], [1.44, 7.71, 26.05], [9.0, 7.35, 25.79], [2.21, 6.12, 26.18]], "largest_force_eV_per_A": 0.044}, "notes_on_the_results": {"warnings": ["In the slab of BaTiO₃, the elements' potentials have shifted from the bulk's by amounts that differ by 0.67 eV, and their mean places its edges."]}, "run_times": ["structure search with the learned potential PET-MAD and D3 (173 atoms): 342 s on 16 vCPUs (AMD EPYC).", "r²SCAN+rVV10 potentials and edges of a bulk crystal in our DFT code, 2 runs (2 to 5 atoms): 4 to 7 s each on 16 vCPUs (AMD EPYC, Intel Xeon).", "HSE06 band edges of a bulk crystal in our DFT code, 2 runs (2 to 5 atoms): 5 to 14 s each on 16 vCPUs (AMD EPYC, Intel Xeon).", "r²SCAN+rVV10 relaxation of a slab in our DFT code, 5 runs (48 to 173 atoms): 29 to 846 s each on 16 vCPUs (AMD EPYC, Intel Xeon).", "r²SCAN+rVV10 single point of a slab in our DFT code, 5 runs (48 to 173 atoms): 20 to 126 s each on 16 vCPUs (AMD EPYC, Intel Xeon)."]}